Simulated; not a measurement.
{"series": "Paramagnetic pairs with an interstitial H in α-Al₂O₃, at the charge +2", "what_changes": "its partner (a small v is a vacancy)", "about": "These values are gathered from the members' own records, and the series may have further members that aren't given here. A pair of members is compared in the methods that have both. The methods disagree on it if two put it in opposite orders, each by more than any stated margin, and it's otherwise too close to tell if one is within that margin. Signs are counted likewise. A percentage is null where the mean size is within the margin. Agreement between methods doesn't show that they're right.", "quantities": [{"quantity": "the principal hyperfine coupling of ²⁷Al, for the shell and along the axis where it's largest in HSE06, in MHz", "methods_and_checks": ["These are calculated by DFT in VASP, in HSE06, a dielectric-dependent PBE0, r²SCAN and PBEsol, all at HSE06's static structure, with no spin–orbit coupling. Even in the hybrids, a small isotropic part can be off by tens of per cent or more for that reason, as each record's tests on radicals show. Each cell has one k-point. For the same spin density a coupling goes as 1/S. Against measured couplings, HSE06's median error in size was 7% for nuclei other than transition-metal guests' own, which passed our check, and 39% for those, which missed it: d³ and d⁵ ions were too small, and the d⁷ and d⁸ ions of Co, Ni and Cu too large."], "members": [{"member": "Ca_Al, S = 1", "HSE06": -12.7, "DD-PBE0": -14.1, "r²SCAN": -9.71, "PBEsol": -7.56}, {"member": "Mg_Al, S = 1", "HSE06": -13.8, "DD-PBE0": -14.2, "r²SCAN": -12.2, "PBEsol": -10.0}, {"member": "Zn_Al, S = 1", "HSE06": -13.8, "DD-PBE0": -14.2, "r²SCAN": -12.1, "PBEsol": -9.82}], "agreement": {"margin": 1.0, "all methods": {"on_each_member's_sign": {"agree": 3, "disagree": 0}, "on_each_pair's_order": {"agree": 0, "disagree": 0, "too_close_to_tell": 3}}, "DD-PBE0 against HSE06": {"on_each_member's_sign": {"agree": 3, "disagree": 0}, "on_each_pair's_order": {"agree": 0, "disagree": 0, "too_close_to_tell": 3}, "mean_difference": -0.733, "mean_absolute_difference_as_percent_of_the_mean_size": 5.5, "mean_absolute_difference_in_changes_between_members_as_percent_of_their_mean_size": null}, "r²SCAN against HSE06": {"on_each_member's_sign": {"agree": 3, "disagree": 0}, "on_each_pair's_order": {"agree": 2, "disagree": 0, "too_close_to_tell": 1}, "mean_difference": 2.1, "mean_absolute_difference_as_percent_of_the_mean_size": 15.6, "mean_absolute_difference_in_changes_between_members_as_percent_of_their_mean_size": null}, "PBEsol against HSE06": {"on_each_member's_sign": {"agree": 3, "disagree": 0}, "on_each_pair's_order": {"agree": 2, "disagree": 0, "too_close_to_tell": 1}, "mean_difference": 4.31, "mean_absolute_difference_as_percent_of_the_mean_size": 32.1, "mean_absolute_difference_in_changes_between_members_as_percent_of_their_mean_size": null}}}, {"quantity": "the principal hyperfine coupling of ¹⁷O, for the shell and along the axis where it's largest in HSE06, in MHz", "methods_and_checks": ["These are calculated by DFT in VASP, in HSE06, a dielectric-dependent PBE0, r²SCAN and PBEsol, all at HSE06's static structure, with no spin–orbit coupling. Even in the hybrids, a small isotropic part can be off by tens of per cent or more for that reason, as each record's tests on radicals show. Each cell has one k-point. For the same spin density a coupling goes as 1/S. Against measured couplings, HSE06's median error in size was 7% for nuclei other than transition-metal guests' own, which passed our check, and 39% for those, which missed it: d³ and d⁵ ions were too small, and the d⁷ and d⁸ ions of Co, Ni and Cu too large."], "members": [{"member": "Ca_Al, S = 1", "HSE06": -115.0, "DD-PBE0": -122.0, "r²SCAN": -119.0, "PBEsol": -84.8}, {"member": "Mg_Al, S = 1", "HSE06": -149.0, "DD-PBE0": -158.0, "r²SCAN": -156.0, "PBEsol": -101.0}, {"member": "Zn_Al, S = 1", "HSE06": -149.0, "DD-PBE0": -158.0, "r²SCAN": -156.0, "PBEsol": -99.0}], "agreement": {"margin": 1.0, "all methods": {"on_each_member's_sign": {"agree": 3, "disagree": 0}, "on_each_pair's_order": {"agree": 2, "disagree": 0, "too_close_to_tell": 1}}, "DD-PBE0 against HSE06": {"on_each_member's_sign": {"agree": 3, "disagree": 0}, "on_each_pair's_order": {"agree": 2, "disagree": 0, "too_close_to_tell": 1}, "mean_difference": -8.33, "mean_absolute_difference_as_percent_of_the_mean_size": 6.1, "mean_absolute_difference_in_changes_between_members_as_percent_of_their_mean_size": 5.9}, "r²SCAN against HSE06": {"on_each_member's_sign": {"agree": 3, "disagree": 0}, "on_each_pair's_order": {"agree": 2, "disagree": 0, "too_close_to_tell": 1}, "mean_difference": -6.0, "mean_absolute_difference_as_percent_of_the_mean_size": 4.4, "mean_absolute_difference_in_changes_between_members_as_percent_of_their_mean_size": 8.8}, "PBEsol against HSE06": {"on_each_member's_sign": {"agree": 3, "disagree": 0}, "on_each_pair's_order": {"agree": 2, "disagree": 0, "too_close_to_tell": 1}, "mean_difference": 42.7, "mean_absolute_difference_as_percent_of_the_mean_size": 31.0, "mean_absolute_difference_in_changes_between_members_as_percent_of_their_mean_size": 58.2}}}]}